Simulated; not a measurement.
{"material": "Pmc2₁ AlInN₂(100) [wurtzite (11-20)] on F-43m CdS(110)", "family": "junctions of semiconductors and insulators", "design": {"substrate": "CdS F-43m", "film": "AlInN2", "fit": 1}, "method": "One abrupt interface between two stoichiometric slabs in vacuum, at 0 K, with the film strained to the substrate. Indices are on the axes of each space group's standard setting. Each crystal was relaxed beforehand in r²SCAN+rVV10 in VASP. The learned potential PET-MAD ranked its faces and endings, and with D3 chose the arrangement, and but for magnetic metals and some other magnets set the film's thinning and inner displacements and each slab's far face, which DFT holds as they are. r²SCAN+rVV10 in our DFT code (PAW, 480 eV, dipole correction) relaxed up to 6 Å on each side of the interface, and the same atoms of each slab alone, for up to three pairs of endings. The values are those of the pair with the highest work of separation less the cost of its two cuts, which is the potential's less what the bare slabs gain in DFT. Band edges are those of the unstrained bulk crystals in HSE06, plus any spin–orbit shift from r²SCAN in VASP, lined up by the atoms' potentials in each slab's middle, and followed to the interface along any field there.", "check_against_measurements": {"summary": "The valence offsets were compared with published measurements on 103 pairs, whatever face was measured, and the conduction offsets on 40, many of them derived from measured gaps. They were 0.91 and 0.93 eV off (root mean square). Half of the valence offsets were within 0.38 eV, but 19 missed by over 1 eV, and the worst by 3.9 eV. Sorted afterwards, those with a face that is said to be made neutral by a partly filled plane, or with a warning of a field, did no better than predicting no change, and those with a gap of over 6 eV were about 1.2 eV off. The work and the dipole are unchecked. About a fifth of the library was added after this comparison: most of its magnets, ordered alloys and semimetals, every crystal of over 24 atoms, and those with Pr, Nd or a noble gas.", "properties": {"valence offset": {"bar": "missed, with a mean error in a change of 0.92 eV, against a bar of 0.35 and 1.76 for predicting no change", "least_change_taken_as_resolved": "0.95 eV"}, "conduction offset": {"bar": "missed, with a mean error in a change of 0.70 eV, against a bar of 0.35 and 1.42 for predicting no change", "least_change_taken_as_resolved": "0.95 eV"}}}, "known_limit": "Our DFT code often warns that a k-mesh, which is shifted off Γ, lacks the crystal's symmetry. For 107 bulk crystals with that warning, the HSE06 gaps were within 0.1 eV of VASP's. Its effect on the slabs is untested.", "warnings": ["Under this face, AlInN₂'s ordered cell has planes with unlike shares of In and Al, where a random alloy's are alike. So its bare levels and the values belong to this ordering and ending, and needn't be the alloy's.", "AlInN₂ is a small ordered cell, which stands for a crystal whose mixed atoms are usually disordered. Its gap and band edges may differ from a random one's by a few tenths of an eV.", "Nothing tests how far the two crystals would react in time, or whether this interface could be grown. Other faces, endings or oxygen contents can give very different values."], "caution": "Some of these results are doubtful; see the notes after them.", "substrate": {"formula": "CdS", "space_group": "F-43m", "lattice_lengths_A": [5.862, 5.862, 5.862], "face": "(110)", "cells_in_the_ending": 1, "outer_planes_before_relaxing": "CdS, CdS at 2.1 Å", "on_the_relaxed_bare_face": "each element's outermost atom lies at a depth of 0.0 Å for S and 0.7 Å for Cd", "hse06_gap_eV": 2.11, "r2scan_rvv10_gap_without_spin_orbit_coupling_eV": 1.5, "spin_orbit_coupling_included": true, "bare_ionisation_energy_eV": 6.69, "bare_electron_affinity_eV": 4.58}, "film": {"formula": "AlInN2", "space_group": "Pmc2_1", "lattice_lengths_A": [3.288, 5.762, 5.368], "face": "(100)", "cells_in_the_ending": 1, "outer_planes_before_relaxing": "Al₂N₂, In₂N₂ at 1.6 Å", "on_the_relaxed_bare_face": "each element's outermost atom lies at a depth of 0.0 Å for N, 0.3 Å for Al and 1.5 Å for In", "note": "The lattice lengths are the unstrained crystal's, and the bare levels the strained film's.", "hse06_gap_eV": 2.51, "r2scan_rvv10_gap_without_spin_orbit_coupling_eV": 1.75, "spin_orbit_coupling_included": true, "bare_ionisation_energy_eV": 6.78, "bare_electron_affinity_eV": 4.26}, "fit": "3 cells of AlInN₂(100) on 4 of CdS(110), with [010] along [001], in 97.2 Å² and 232 atoms; the film is strained by +2.9% and +1.7% in the plane and −1.3% along its normal", "values": {"valence_offset_eV": -0.42, "conduction_offset_eV": -0.02, "work_of_separation_J_per_m2": 1.16, "shortest_distance_across_A": 2.21, "interface_dipole_eV": -0.34, "alignment": "between types I and II, as the two conduction edges are nearly level"}, "standard_errors": {}, "definitions": {"valence_offset_eV": "The film's valence edge less the substrate's.", "conduction_offset_eV": "The film's conduction edge less the substrate's.", "work_of_separation_J_per_m2": "The energy to part the interface into two relaxed slabs, with the film still strained.", "shortest_distance_across_A": "The shortest distance between an atom of the substrate and one of the film.", "interface_dipole_eV": "How far joining raises the film's levels against the substrate's, from where a common vacuum level puts them."}, "search": ["the learned potential PET-MAD, with D3's dispersion, relaxed 32 placings of 2 pairs of endings, and has a work of separation of 1.18 J/m² for this one", "CdS ends, before relaxing and in one cell of its face, in CdS, CdS at 2.1 Å", "AlInN₂ ends, before relaxing and in one cell of its face, in Al₂N₂, In₂N₂ at 1.6 Å", "AlInN₂'s indices are on its ordered cell's axes, and its (100) is the (11-20) face of its parent wurtzite"], "other_endings": ["in the same DFT with AlInN₂ ending in In₂N₂, Al₂N₂ at 1.6 Å, which ranks 0.12 J/m² behind: valence offset +0.00 eV, conduction offset +0.41 eV, dipole −0.79 eV and work of separation 1.03 J/m², with a bare ionisation energy of 5.91 eV for AlInN₂ and N–Cd nearest across (its joined cell's furthest atom, of Cd, moved 2.30 Å; less sure, for a rearranged joined cell)"], "bonding": "shortest distance across 2.21 Å (N–Cd, the film's atom first); contacts within 1.17 times their covalent radii and 0.7 Å of both atoms' shortest: N–Cd 5.1 per nm² at 2.21–2.34 Å, Al–S 4.1 per nm² at 2.35–2.41 Å", "structure": {"cell_A": [[0.0, 5.862, 0.0], [-16.58, 0.0, 0.0], [0.0, 0.0, 53.76]], "symbols": "Cd S Cd S Cd S Cd S Cd S Cd S Cd S Cd S Cd S Cd S Cd S Cd S Cd S Cd S Cd S Cd S Cd S Cd S Cd S Cd S Cd S Cd S Cd S Cd S Cd S Cd S Cd S Cd S Cd S Cd S Cd S Cd S Cd S Cd S Cd S Cd S Cd S Cd S Cd S Cd S Cd S Cd S Cd S Cd S In In N N Al Al N N In In N N Al Al N N In In N N Al Al N N In In N N Al Al N N In In N N Al Al N N In In N N Al Al N N In In N N Al Al N N In In N N Al Al N N In In N N Al Al N N In In N N Al Al N N In In N N Al Al N N In In N N Al Al N N In In N N Al Al N N In In N N Al Al N N In In N N Al Al N N In In N N Al Al N N In In N N Al Al N N In In N N Al Al N N", "substrate_atoms": 88, "positions_from_the_learned_potential_A": [[-12.43, 0.44, 7.42], [-10.36, 1.59, 6.77], [-10.36, 2.96, 8.86], [-12.43, 4.42, 9.03], [-12.43, 0.05, 11.1], [-10.36, 1.51, 11.0], [-10.36, 2.93, 13.11], [-12.44, 4.4, 13.11], [-12.44, 0.0, 15.18], [-10.36, 1.47, 15.18], [-10.36, 2.93, 17.25], [-12.44, 4.4, 17.25], [-12.44, 0.0, 19.33], [-10.36, 1.47, 19.33], [-10.36, 2.93, 21.4], [-12.44, 4.4, 21.4], [-12.43, 0.08, 23.39], [-10.3, 1.4, 23.41], [-10.35, 3.21, 25.09], [-12.43, 4.62, 25.55], [-12.49, 2.87, 27.52], [-10.07, 2.22, 27.53], [-8.28, 0.44, 7.42], [-6.21, 1.59, 6.77], [-6.21, 2.96, 8.86], [-8.28, 4.42, 9.03], [-8.29, 0.05, 11.1], [-6.21, 1.51, 11.0], [-6.22, 2.93, 13.11], [-8.29, 4.4, 13.11], [-8.29, 0.0, 15.18], [-6.22, 1.47, 15.18], [-6.22, 2.93, 17.25], [-8.29, 4.4, 17.25], [-8.29, 0.0, 19.33], [-6.22, 1.47, 19.33], [-6.22, 2.93, 21.4], [-8.29, 4.4, 21.4], [-8.01, 0.13, 23.34], [-6.13, 1.66, 23.59], [-6.42, 3.35, 26.9], [-8.18, 4.4, 25.34], [-8.98, 0.05, 27.08], [-6.44, 0.88, 27.55], [-4.14, 0.44, 7.42], [-2.06, 1.59, 6.77], [-2.07, 2.96, 8.86], [-4.14, 4.42, 9.03], [-4.14, 0.05, 11.1], [-2.07, 1.51, 11.0], [-2.07, 2.93, 13.11], [-4.15, 4.4, 13.11], [-4.15, 0.0, 15.18], [-2.07, 1.47, 15.18], [-2.07, 2.93, 17.25], [-4.15, 4.4, 17.25], [-4.15, 0.0, 19.33], [-2.07, 1.47, 19.33], [-2.07, 2.93, 21.4], [-4.15, 4.4, 21.4], [-4.31, 5.81, 23.53], [-2.21, 1.53, 23.53], [-2.02, 2.95, 25.68], [-4.26, 4.15, 25.58], [-3.99, 0.12, 27.24], [-1.74, 1.28, 27.63], [-16.57, 0.44, 7.42], [-14.5, 1.59, 6.77], [-14.5, 2.96, 8.86], [-16.57, 4.42, 9.03], [-16.58, 0.05, 11.1], [-14.5, 1.51, 11.0], [-14.51, 2.93, 13.11], [0.0, 4.4, 13.11], [0.0, 0.0, 15.18], [-14.51, 1.47, 15.18], [-14.51, 2.93, 17.25], [0.0, 4.4, 17.25], [0.0, 0.0, 19.33], [-14.51, 1.47, 19.33], [-14.51, 2.93, 21.4], [0.0, 4.4, 21.4], [-0.17, 0.15, 23.33], [-14.55, 1.46, 23.44], [-14.57, 3.28, 25.14], [-0.08, 4.58, 25.4], [-15.97, 0.03, 27.4], [-14.87, 2.34, 27.57], [-4.62, 0.78, 46.95], [-7.38, 2.57, 46.95], [-6.67, 0.62, 46.99], [-9.44, 2.74, 46.99], [-7.28, 5.55, 45.49], [-4.51, 3.68, 45.49], [-9.2, 5.39, 45.51], [-6.43, 3.84, 45.51], [-4.53, 0.66, 43.84], [-7.29, 2.7, 43.83], [-6.75, 0.58, 43.83], [-9.51, 2.79, 43.83], [-7.3, 5.54, 42.23], [-4.54, 3.68, 42.23], [-9.22, 5.39, 42.23], [-6.46, 3.84, 42.23], [-4.53, 0.66, 40.6], [-7.29, 2.7, 40.6], [-6.74, 0.58, 40.6], [-9.51, 2.79, 40.6], [-7.3, 5.54, 38.98], [-4.54, 3.68, 38.98], [-9.22, 5.39, 38.98], [-6.46, 3.84, 38.98], [-4.53, 0.66, 37.36], [-7.29, 2.7, 37.36], [-6.74, 0.58, 37.36], [-9.51, 2.79, 37.35], [-7.3, 5.54, 35.73], [-4.54, 3.68, 35.73], [-9.22, 5.39, 35.73], [-6.46, 3.84, 35.73], [-4.53, 0.66, 34.11], [-7.29, 2.7, 34.11], [-6.74, 0.58, 34.11], [-9.51, 2.79, 34.11], [-7.3, 5.54, 32.51], [-4.53, 3.69, 32.54], [-9.23, 5.4, 32.45], [-6.46, 3.81, 32.44], [-4.52, 0.71, 30.85], [-7.28, 2.68, 30.75], [-6.72, 0.6, 30.94], [-9.48, 2.73, 30.9], [-7.2, 5.5, 29.39], [-4.59, 3.84, 29.64], [-9.05, 5.24, 29.23], [-6.34, 3.86, 29.18], [-10.14, 0.78, 46.95], [-12.91, 2.57, 46.95], [-12.2, 0.62, 46.99], [-14.96, 2.74, 46.99], [-12.8, 5.55, 45.49], [-10.04, 3.68, 45.49], [-14.72, 5.39, 45.51], [-11.96, 3.84, 45.51], [-10.05, 0.66, 43.84], [-12.82, 2.7, 43.83], [-12.28, 0.58, 43.83], [-15.04, 2.79, 43.83], [-12.83, 5.54, 42.23], [-10.06, 3.68, 42.23], [-14.75, 5.39, 42.23], [-11.98, 3.84, 42.23], [-10.05, 0.66, 40.6], [-12.82, 2.7, 40.6], [-12.27, 0.58, 40.6], [-15.03, 2.79, 40.6], [-12.83, 5.54, 38.98], [-10.06, 3.68, 38.98], [-14.75, 5.39, 38.98], [-11.98, 3.84, 38.98], [-10.05, 0.66, 37.36], [-12.82, 2.7, 37.36], [-12.27, 0.58, 37.36], [-15.03, 2.79, 37.35], [-12.83, 5.54, 35.73], [-10.06, 3.68, 35.73], [-14.75, 5.39, 35.73], [-11.98, 3.84, 35.73], [-10.05, 0.66, 34.11], [-12.82, 2.7, 34.11], [-12.27, 0.58, 34.11], [-15.03, 2.79, 34.11], [-12.82, 5.54, 32.53], [-10.05, 3.68, 32.5], [-14.74, 5.4, 32.46], [-11.97, 3.83, 32.48], [-10.0, 0.63, 30.73], [-12.83, 2.68, 30.88], [-12.24, 0.62, 30.91], [-15.02, 2.75, 30.93], [-12.93, 5.4, 29.6], [-10.05, 3.7, 29.4], [-14.7, 5.33, 29.21], [-11.9, 3.94, 29.36], [-15.67, 0.78, 46.95], [-1.86, 2.57, 46.95], [-1.15, 0.62, 46.99], [-3.91, 2.74, 46.99], [-1.75, 5.55, 45.49], [-15.57, 3.68, 45.49], [-3.67, 5.39, 45.51], [-0.91, 3.84, 45.51], [-15.58, 0.66, 43.84], [-1.76, 2.7, 43.83], [-1.22, 0.58, 43.83], [-3.99, 2.79, 43.83], [-1.77, 5.54, 42.23], [-15.59, 3.68, 42.23], [-3.69, 5.39, 42.23], [-0.93, 3.84, 42.23], [-15.58, 0.66, 40.6], [-1.76, 2.7, 40.6], [-1.22, 0.58, 40.6], [-3.98, 2.79, 40.6], [-1.77, 5.54, 38.98], [-15.59, 3.68, 38.98], [-3.69, 5.39, 38.98], [-0.93, 3.84, 38.98], [-15.58, 0.66, 37.36], [-1.76, 2.7, 37.36], [-1.22, 0.58, 37.36], [-3.98, 2.79, 37.35], [-1.77, 5.54, 35.73], [-15.59, 3.68, 35.73], [-3.69, 5.39, 35.73], [-0.93, 3.84, 35.73], [-15.58, 0.66, 34.11], [-1.76, 2.7, 34.11], [-1.22, 0.58, 34.11], [-3.98, 2.79, 34.11], [-1.77, 5.56, 32.51], [-15.6, 3.69, 32.51], [-3.7, 5.4, 32.49], [-0.94, 3.84, 32.48], [-15.62, 0.65, 30.81], [-1.71, 2.78, 30.71], [-1.22, 0.68, 30.95], [-3.94, 2.76, 30.95], [-1.8, 5.57, 29.43], [-15.59, 3.7, 29.39], [-3.63, 5.32, 29.36], [-0.78, 4.07, 29.28]], "relaxed_positions_A": [[-12.43, 0.44, 7.42], [-10.36, 1.59, 6.77], [-10.36, 2.96, 8.86], [-12.43, 4.42, 9.03], [-12.43, 0.05, 11.1], [-10.36, 1.51, 11.0], [-10.36, 2.93, 13.11], [-12.44, 4.4, 13.11], [-12.44, 0.0, 15.18], [-10.36, 1.47, 15.18], [-10.36, 2.93, 17.25], [-12.44, 4.4, 17.25], [-12.44, 0.0, 19.33], [-10.36, 1.47, 19.33], [-10.36, 2.93, 21.4], [-12.44, 4.4, 21.4], [-12.43, 0.08, 23.38], [-10.3, 1.39, 23.41], [-10.36, 3.2, 25.08], [-12.43, 4.62, 25.56], [-12.48, 2.84, 27.54], [-10.07, 2.22, 27.53], [-8.28, 0.44, 7.42], [-6.21, 1.59, 6.77], [-6.21, 2.96, 8.86], [-8.28, 4.42, 9.03], [-8.29, 0.05, 11.1], [-6.21, 1.51, 11.0], [-6.22, 2.93, 13.11], [-8.29, 4.4, 13.11], [-8.29, 0.0, 15.18], [-6.22, 1.47, 15.18], [-6.22, 2.93, 17.25], [-8.29, 4.4, 17.25], [-8.29, 0.0, 19.33], [-6.22, 1.47, 19.33], [-6.22, 2.93, 21.4], [-8.29, 4.4, 21.4], [-8.01, 0.14, 23.33], [-6.13, 1.67, 23.6], [-6.43, 3.35, 26.9], [-8.19, 4.4, 25.32], [-9.0, 0.03, 27.08], [-6.43, 0.88, 27.55], [-4.14, 0.44, 7.42], [-2.06, 1.59, 6.77], [-2.07, 2.96, 8.86], [-4.14, 4.42, 9.03], [-4.14, 0.05, 11.1], [-2.07, 1.51, 11.0], [-2.07, 2.93, 13.11], [-4.15, 4.4, 13.11], [-4.15, 0.0, 15.18], [-2.07, 1.47, 15.18], [-2.07, 2.93, 17.25], [-4.15, 4.4, 17.25], [-4.15, 0.0, 19.33], [-2.07, 1.47, 19.33], [-2.07, 2.93, 21.4], [-4.15, 4.4, 21.4], [-4.31, 5.81, 23.52], [-2.21, 1.53, 23.52], [-2.03, 2.94, 25.67], [-4.27, 4.15, 25.59], [-3.98, 0.13, 27.24], [-1.74, 1.29, 27.64], [-16.57, 0.44, 7.42], [-14.5, 1.59, 6.77], [-14.5, 2.96, 8.86], [-16.57, 4.42, 9.03], [-16.58, 0.05, 11.1], [-14.5, 1.51, 11.0], [-14.51, 2.93, 13.11], [0.0, 4.4, 13.11], [0.0, 0.0, 15.18], [-14.51, 1.47, 15.18], [-14.51, 2.93, 17.25], [0.0, 4.4, 17.25], [0.0, 0.0, 19.33], [-14.51, 1.47, 19.33], [-14.51, 2.93, 21.4], [0.0, 4.4, 21.4], [-0.17, 0.15, 23.32], [-14.54, 1.46, 23.44], [-14.57, 3.29, 25.13], [-0.09, 4.58, 25.4], [-15.95, 0.04, 27.39], [-14.86, 2.35, 27.57], [-4.62, 0.78, 46.97], [-7.38, 2.57, 46.96], [-6.67, 0.62, 47.01], [-9.44, 2.74, 47.0], [-7.28, 5.54, 45.5], [-4.51, 3.67, 45.5], [-9.2, 5.38, 45.52], [-6.43, 3.84, 45.52], [-4.53, 0.66, 43.85], [-7.29, 2.7, 43.85], [-6.75, 0.57, 43.85], [-9.51, 2.78, 43.85], [-7.3, 5.54, 42.24], [-4.54, 3.68, 42.24], [-9.22, 5.38, 42.24], [-6.46, 3.83, 42.24], [-4.52, 0.66, 40.62], [-7.29, 2.7, 40.62], [-6.74, 0.57, 40.62], [-9.51, 2.78, 40.62], [-7.3, 5.54, 38.99], [-4.54, 3.68, 38.99], [-9.22, 5.38, 38.99], [-6.46, 3.83, 38.99], [-4.52, 0.66, 37.37], [-7.29, 2.7, 37.37], [-6.74, 0.57, 37.37], [-9.51, 2.78, 37.37], [-7.3, 5.54, 35.75], [-4.54, 3.68, 35.75], [-9.22, 5.38, 35.75], [-6.46, 3.83, 35.75], [-4.52, 0.66, 34.12], [-7.29, 2.7, 34.12], [-6.74, 0.57, 34.12], [-9.51, 2.78, 34.12], [-7.3, 5.53, 32.52], [-4.53, 3.68, 32.55], [-9.22, 5.39, 32.47], [-6.46, 3.81, 32.45], [-4.52, 0.69, 30.86], [-7.28, 2.68, 30.75], [-6.72, 0.59, 30.95], [-9.48, 2.72, 30.92], [-7.2, 5.5, 29.39], [-4.59, 3.83, 29.63], [-9.05, 5.24, 29.24], [-6.34, 3.86, 29.18], [-10.14, 0.78, 46.97], [-12.91, 2.57, 46.96], [-12.2, 0.62, 47.01], [-14.96, 2.74, 47.0], [-12.8, 5.54, 45.5], [-10.04, 3.67, 45.5], [-14.72, 5.38, 45.52], [-11.96, 3.84, 45.52], [-10.05, 0.66, 43.85], [-12.82, 2.7, 43.85], [-12.27, 0.57, 43.85], [-15.04, 2.78, 43.85], [-12.83, 5.54, 42.24], [-10.06, 3.68, 42.24], [-14.75, 5.38, 42.24], [-11.98, 3.83, 42.24], [-10.05, 0.66, 40.62], [-12.81, 2.7, 40.62], [-12.27, 0.57, 40.62], [-15.03, 2.78, 40.62], [-12.83, 5.54, 38.99], [-10.06, 3.68, 38.99], [-14.75, 5.38, 38.99], [-11.98, 3.83, 38.99], [-10.05, 0.66, 37.37], [-12.81, 2.7, 37.37], [-12.27, 0.57, 37.37], [-15.03, 2.78, 37.37], [-12.83, 5.54, 35.75], [-10.06, 3.68, 35.75], [-14.75, 5.38, 35.75], [-11.98, 3.83, 35.75], [-10.05, 0.66, 34.12], [-12.81, 2.7, 34.12], [-12.27, 0.57, 34.12], [-15.03, 2.78, 34.12], [-12.82, 5.54, 32.54], [-10.05, 3.67, 32.51], [-14.73, 5.39, 32.47], [-11.97, 3.83, 32.5], [-10.0, 0.62, 30.74], [-12.83, 2.69, 30.88], [-12.24, 0.62, 30.92], [-15.02, 2.74, 30.94], [-12.93, 5.4, 29.59], [-10.05, 3.69, 29.4], [-14.7, 5.33, 29.21], [-11.9, 3.95, 29.37], [-15.67, 0.78, 46.97], [-1.85, 2.57, 46.96], [-1.14, 0.62, 47.01], [-3.91, 2.74, 47.0], [-1.75, 5.54, 45.5], [-15.56, 3.67, 45.5], [-3.67, 5.38, 45.52], [-0.9, 3.84, 45.52], [-15.58, 0.66, 43.85], [-1.76, 2.7, 43.85], [-1.22, 0.57, 43.85], [-3.98, 2.78, 43.85], [-1.77, 5.54, 42.24], [-15.59, 3.68, 42.24], [-3.69, 5.38, 42.24], [-0.93, 3.83, 42.24], [-15.58, 0.66, 40.62], [-1.76, 2.7, 40.62], [-1.22, 0.57, 40.62], [-3.98, 2.78, 40.62], [-1.77, 5.54, 38.99], [-15.59, 3.68, 38.99], [-3.69, 5.38, 38.99], [-0.93, 3.83, 38.99], [-15.58, 0.66, 37.37], [-1.76, 2.7, 37.37], [-1.22, 0.57, 37.37], [-3.98, 2.78, 37.37], [-1.77, 5.54, 35.75], [-15.59, 3.68, 35.75], [-3.69, 5.38, 35.75], [-0.93, 3.83, 35.75], [-15.58, 0.66, 34.12], [-1.76, 2.7, 34.12], [-1.22, 0.57, 34.12], [-3.98, 2.78, 34.12], [-1.77, 5.55, 32.52], [-15.61, 3.68, 32.52], [-3.69, 5.39, 32.5], [-0.93, 3.84, 32.49], [-15.62, 0.64, 30.81], [-1.71, 2.78, 30.72], [-1.23, 0.68, 30.96], [-3.94, 2.75, 30.95], [-1.8, 5.56, 29.44], [-15.59, 3.7, 29.4], [-3.63, 5.31, 29.36], [-0.78, 4.07, 29.3]], "largest_force_eV_per_A": 0.023}, "notes_on_the_results": {"warnings": ["The joined cell has rearranged, moving an atom of Cd in CdS by 2.8 Å, and another search could end elsewhere."]}, "run_times": ["structure search with the learned potential PET-MAD and D3 (232 atoms): 607 s on 16 vCPUs (Intel Xeon).", "r²SCAN+rVV10 potentials and edges of a bulk crystal in our DFT code, 2 runs (2 to 8 atoms): 5 to 13 s each on 16 vCPUs (AMD EPYC, Intel Xeon).", "HSE06 band edges of a bulk crystal in our DFT code, 2 runs (2 to 8 atoms): 7 to 9 s each on 16 vCPUs (AMD EPYC, Intel Xeon).", "r²SCAN+rVV10 relaxation of a slab in our DFT code, 5 runs (88 to 232 atoms): 74 to 1,035 s each on 16 vCPUs (AMD EPYC).", "r²SCAN+rVV10 single point of a slab in our DFT code, 5 runs (88 to 232 atoms): 80 to 462 s each on 16 vCPUs (AMD EPYC, Intel Xeon)."]}